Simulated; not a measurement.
{"title": "Diffusion of Ni through HfN, as an interstitial", "series": ["Guests in HfN, between the sites", "Ni in conducting nitrides, between the sites"], "method": "Plane-wave PAW DFT in our DFT code, in a neutral periodic cell of the ideal crystal, of fixed size, at 0 K, with no zero-point energy or spin–orbit coupling. The learned potential PET-OMat-S 1.0 proposed starting structures, and gives none of the values. r²SCAN relaxed them with quicker settings: a 2×2×2 k-mesh, a smearing of 0.2 eV, coarser grids, larger cores for a host's late metals, and plane waves that fade out around 390 eV. r²SCAN's energies are single points at those structures, on a 6×6×6 mesh (interpolated from a coarser one) with that cutoff at 510 eV and a search for lower electronic and magnetic states, and are extrapolated from a smearing of 0.1 eV to none. PBEsol, RPBE and optB86b-vdW gave single points on the coarse mesh, with spin only where r²SCAN has moments and with those structures stretched to each one's own lattice, and take r²SCAN's correction for the mesh. HSE06 did likewise at r²SCAN's lattice, for r²SCAN's lowest form and highest saddle alone, though a hybrid on so coarse a mesh is unreliable in a conductor.", "search": "The potential found 7 forms and tried 32 paths between them. r²SCAN then made 10 relaxations, screened the saddles that could matter by single points, and made 2 climbing-image elastic bands, from bent starts. No saddle's vibrations were calculated. The search lets the guest push out a host atom that stays near, but adds no other defect to the ideal crystal. This is diffusion through the perfect lattice, while in a real film grain boundaries are often much faster.", "definitions": "The migration barrier is the highest saddle of the lowest path found on which the guest can travel without end, over the defect's lowest form. The highest saddle over the guest's own element is the solution energy plus the barrier. The guest comes from face-centred cubic Ni, whose atoms' moments, in μB, are 0.7 in r²SCAN, 0.6 in PBEsol, 0.7 in RPBE and 0.6 in optB86b-vdW. A relaxation volume is by how much the defect would swell a free crystal, and directions are on the conventional cell's three axes.", "known_errors": "Interstitials' barriers in compounds haven't been checked against measurements. In tests, a final mesh 1.6 times as dense moved 9 barriers by 0.01 eV on average (0.4% of their size, and 0.03 eV at most), and 21 vacancies' formation energies by 0.03 eV on average (1.4% of their size, and 0.13 eV at most). Cells of twice the size moved 14 barriers by 0.09 eV on average (3.0% of their size, and 0.39 eV at most), and 12 vacancies' formation energies by 0.07 eV on average (2.3% of their size, and 0.29 eV at most). VASP in our DFT code's place moved 7 barriers by 0.01 eV on average (0.3% of their size, and 0.02 eV at most), and 4 vacancies' formation energies by 0.01 eV on average (0.3% of their size, and 0.02 eV at most). The search can miss a lower path or form. Of 53 routes that a test searched again, twice as hard and with other potentials, 4 ended with a saddle or a resting form over 0.1 eV lower, and 2 with one that much higher, by up to 23% of the barrier. ", "host": {"name": "HfN", "structure": "rock salt", "space_group": "Fm-3m (225)", "r²SCAN lattice constants, Å": [4.526, 4.526, 4.526], "r²SCAN bulk modulus, GPa": 282, "supercell": "128 sites, at least 12.8 Å from their images", "formation energy, eV per atom": {"r²SCAN": -1.88, "PBEsol": -1.88, "RPBE": -1.46, "optB86b-vdW": -1.88}, "r²SCAN mean Bader charges, e": {"Hf": 2.02, "N": -2.02}, "r²SCAN chemical potentials, in eV from the pure elements'": {"Hf-rich (where N vacancies cost nothing)": {"Hf": -0.43, "N": -3.33}, "N-rich (where Hf vacancies cost nothing)": {"Hf": -1.31, "N": -2.44}}}, "values": {"migration barrier, eV": {"r²SCAN": 0.89, "PBEsol": 0.52, "RPBE": 0.88, "optB86b-vdW": 0.64, "HSE06": 0.84}, "solution energy, eV": {"r²SCAN": 6.08, "PBEsol": 6.45, "RPBE": 5.84, "optB86b-vdW": 6.23}, "highest saddle over the guest's own element, eV": {"r²SCAN": 6.96, "PBEsol": 6.97, "RPBE": 6.71, "optB86b-vdW": 6.88}, "directions": "That barrier is for travel in all three dimensions.", "with the guest never resting on a host atom's site": {"lowest such form over the lowest of all, eV": {"r²SCAN": 0.51, "PBEsol": 0.02, "RPBE": 0.56, "optB86b-vdW": 0.22}, "migration barrier from that form, eV": {"r²SCAN": 0.38, "PBEsol": 0.5, "RPBE": 0.32, "optB86b-vdW": 0.42}}, "agreement": "r²SCAN, PBEsol, RPBE and optB86b-vdW put the migration barrier from 0.52 to 0.89 eV, a spread of 42% of r²SCAN's value."}, "rates": {"about": "Each is log₁₀ of a rate in s⁻¹, as ν exp(−E/kT) with that functional's energy. ν is 2.4 THz, the frequency in a sine-shaped well of the limiting hop's r²SCAN height, length and mass. That leaves out the entropy and the number of equivalent hops, which can add two or more decades, and an error of 0.1 eV is 0.75 decades at 400 °C.", "one interstitial's passages over the highest saddle": {"100 °C": {"r²SCAN": 0.4, "PBEsol": 5.4, "RPBE": 0.5, "optB86b-vdW": 3.7}, "400 °C": {"r²SCAN": 5.7, "PBEsol": 8.5, "RPBE": 5.8, "optB86b-vdW": 7.6}, "800 °C": {"r²SCAN": 8.2, "PBEsol": 9.9, "RPBE": 8.2, "optB86b-vdW": 9.4}}}, "the lowest form, in r²SCAN": {"form": "The guest is on a site of N, 0.06 Å from its centre. An atom of N lies off the sites, 1.8 Å from the guest.", "guest's nearest atoms' distances, Å": {"N": [1.8], "Hf": [2.33, 2.33, 2.33]}, "guest's Bader charge, e": -1.42, "guest's Bader volume, Å³": 14.8, "guest's moment, μB": 0.0, "relaxation volume, Å³": 20.5, "atoms around the guest (x y z from it, Å)": "N 1.04 1.04 1.04; Hf 0.03 -2.33 0.03; Hf -2.33 0.03 0.03; Hf 0.03 0.03 -2.33; Hf 0.00 2.45 0.00; Hf 2.45 0.00 0.00; Hf 0.00 0.00 2.45; N -2.26 -2.26 0.04; N 0.04 -2.26 -2.26; N -2.26 0.04 -2.26; N 0.04 -2.25 2.34; N -2.25 0.04 2.34; N -2.25 2.34 0.04; N 2.34 -2.25 0.04; N 0.04 2.34 -2.25; N 2.34 0.04 -2.25"}, "the highest saddle, in r²SCAN": {"on a hop in which": "the guest moves 2.26 Å", "guest's nearest atoms' distances, Å": {"N": [1.84, 1.84], "Hf": [2.15, 2.15]}, "guest's Bader charge, e": -0.07, "guest's Bader volume, Å³": 9.6, "guest's moment, μB": 0.0, "relaxation volume, Å³": 17.1, "atoms around the guest (x y z from it, Å)": "N -1.28 -1.28 0.31; N 1.28 1.28 0.32; Hf 1.49 -1.48 0.45; Hf -1.48 1.49 0.45; Hf 1.15 1.15 -1.95; Hf -1.15 -1.15 -1.95; N 1.19 -1.19 -1.91; N -1.19 1.19 -1.91; Hf -1.11 -1.11 2.55; Hf 1.12 1.12 2.54; N 1.17 -1.17 2.62; N -1.17 1.17 2.62"}, "path": {"about": "Energies here are r²SCAN's with the quicker settings, over form A, which is the lowest with the final ones. These hops can be repeated without end, and each round advances the guest by 1.6 Å along [1 1 0] on average.", "forms": {"A": {"energy, eV": 0.0, "form": "The guest is on a site of N, 0.06 Å from its centre. An atom of N lies off the sites, 1.8 Å from the guest."}, "B": {"energy, eV": 0.44, "form": "The guest lies off the sites, 1.95 Å from the nearest."}}, "hops": [{"from": "B", "to": "B", "in which": "the guest moves 2.26 Å", "top, eV": 0.79}]}, "run_times": ["r²SCAN relaxation of the perfect supercell, in our DFT code (128 atoms): 129 s on 16 vCPUs (AMD EPYC).", "r²SCAN single points at the full cutoff, on the fine mesh with a search for lower electronic states, and on the coarse mesh, in our DFT code, 4 runs (128 to 129 atoms): 49 to 63 s each on one H100.", "single points in PBEsol, RPBE, optB86b-vdW, in our DFT code, 2 runs (128 to 129 atoms): 206 to 1,398 s each on 8 vCPUs (AMD EPYC).", "relaxations of a reference crystal or molecule in each functional, in our DFT code, 8 runs (1 to 2 atoms): 7 to 22 s each on 8 vCPUs (AMD EPYC).", "a search for forms and paths with the learned potential PET-OMat-S 1.0, which only proposes structures (129 atoms): 417 s on 8 vCPUs (AMD EPYC).", "a stretch of the search for the lowest path, which is many r²SCAN relaxations and elastic bands, in our DFT code, 2 runs (129 atoms): 2,177 to 3,269 s each on 16 vCPUs (AMD EPYC).", "single points in HSE06, in our DFT code (129 atoms): 97 s on one H200."]}